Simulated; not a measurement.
{"formula": "LaAgW2O8", "space_group": "C2/m", "property": "phonon spectrum", "method": {"name": "harmonic phonons by finite displacements in r²SCAN", "program": "Our DFT code for the forces and phonopy 4.13 for the interpolation, with our own scripts for the force constants and sums", "known_error": "In our tests of r²SCAN, 11 of 136 crystals with a measured structure had an imaginary mode, and in 7 crystals whose lowest mode was at 20i to 73i cm⁻¹, VASP's lay within 9 cm⁻¹ of it."}, "notes": ["The force constants are from frozen waves at 6 distinct wavevectors, on a superlattice that is at least 14 Å across.", "The LO–TO splitting is from Born charges and ε∞ found by perturbation theory in our DFT code with r²SCAN.", "The optical frequencies at Γ are without the shift of the longitudinal modes.", "The zone's boundary is listed only where a wave doubles the cell.", "The dispersion's lines are in the reciprocal axes of the conventional cell, and run from Γ up to the wave that doubles the primitive cell. A point with * is interpolated, which is least sure for the lowest branches, and can make a real mode imaginary. At ζ = 0 the longitudinal modes have their shift for that direction.", "A negative frequency is an imaginary one.", "Wavevectors q are in the reciprocal axes of the conventional cell. After ≡ comes the shortest equivalent one.", "The values leave out spin–orbit coupling.", "The remaining notes are on the crystal's structure and ground state.", "r²SCAN puts Cu's and Ag's filled d levels too high, so such a compound's gap is typically 0.8 to 1.5 eV too narrow, and can close."], "caution": "Some of these results are doubtful; see the notes after them.", "structure": {"cell": {"a": 10.297, "b": 11.145, "c": 7.402, "beta": 128.67}, "sites": [["Ag", "4i", 0.197, 0, 0.5143], ["La", "4g", 0, 0.1983, 0], ["W", "4h", 0, 0.3389, 0.5], ["W", "4i", 0.2892, 0, 0.0262], ["O", "4i", 0.0609, 0, 0.8595], ["O", "4i", 0.4817, 0, 0.6635], ["O", "8j", 0.0516, 0.2416, 0.3652], ["O", "8j", 0.1799, 0.3765, 0.095], ["O", "8j", 0.2204, 0.3799, 0.756]], "relaxed_in": "r²SCAN", "starting_structure": "a guess, made by putting other elements into another crystal's structure, and relaxing or resizing it with learned potentials"}, "values": {"has_imaginary_modes": true, "most_imaginary_frequency_cm-1": -13, "most_imaginary_at": "q = (1, 0, 0) ≡ (0, 1, 0)", "highest_frequency_cm-1": 962, "optical_frequencies_at_gamma_cm-1": [7, 19, 42, 60, 68, 70, 87, 92, 100, 101, 103, 104, 115, 116, 117, 120, 146, 151, 155, 156, 157, 157, 172, 198, 205, 207, 207, 228, 235, 237, 254, 272, 276, 282, 304, 310, 310, 340, 346, 351, 352, 356, 361, 372, 376, 377, 377, 391, 421, 443, 482, 486, 508, 572, 576, 617, 648, 699, 704, 728, 749, 800, 808, 815, 824, 892, 894, 917, 936], "highest_longitudinal_frequency_at_gamma_cm-1": 957, "frequencies_at_zone_boundary_cm-1": {"q = (1, 0, 0) ≡ (0, 1, 0)": [-13, 20, 43, 52, 59, 61, 64, 70, 80, 83, 86, 100, 100, 100, 117, 120, 124, 131, 135, 136, 143, 146, 154, 156, 171, 174, 190, 202, 210, 218, 233, 236, 242, 244, 282, 286, 289, 302, 308, 320, 334, 337, 344, 349, 364, 368, 371, 373, 381, 382, 423, 442, 444, 481, 492, 515, 573, 583, 617, 647, 702, 711, 718, 769, 792, 801, 827, 854, 894, 902, 924, 962], "q = (0, 0, 1/2)": [-4, 11, 51, 54, 57, 64, 66, 66, 83, 92, 93, 96, 100, 102, 110, 120, 123, 125, 138, 141, 147, 153, 156, 162, 172, 179, 188, 192, 198, 217, 220, 229, 243, 247, 250, 277, 301, 302, 316, 319, 334, 338, 345, 355, 368, 369, 377, 378, 378, 384, 385, 405, 459, 479, 486, 515, 593, 609, 651, 689, 693, 709, 721, 735, 799, 800, 870, 873, 893, 896, 905, 930], "q = (1, 0, 1/2)": [-1, 4, 53, 54, 63, 66, 70, 78, 87, 89, 91, 107, 110, 110, 110, 117, 119, 124, 131, 132, 138, 156, 159, 160, 173, 180, 191, 194, 208, 215, 234, 247, 253, 253, 260, 287, 293, 306, 306, 313, 333, 339, 352, 353, 358, 364, 366, 374, 381, 388, 389, 408, 461, 483, 483, 510, 583, 587, 636, 666, 680, 710, 719, 726, 796, 801, 862, 880, 892, 904, 931, 937], "q = (1/2, 1/2, 1/2)": [7, 14, 40, 50, 60, 63, 68, 77, 80, 85, 94, 99, 103, 105, 114, 115, 122, 131, 133, 139, 144, 144, 156, 163, 167, 168, 189, 198, 211, 212, 228, 236, 239, 249, 266, 279, 299, 304, 313, 322, 331, 336, 352, 356, 364, 367, 372, 374, 379, 386, 416, 427, 455, 481, 490, 510, 575, 583, 618, 648, 703, 706, 729, 732, 797, 804, 854, 877, 904, 908, 909, 941], "q = (1/2, 1/2, 0)": [8, 15, 40, 45, 49, 61, 62, 74, 82, 87, 91, 93, 102, 110, 116, 116, 120, 128, 128, 131, 152, 155, 161, 165, 171, 182, 195, 199, 208, 216, 223, 236, 243, 248, 262, 279, 288, 307, 312, 313, 334, 338, 350, 352, 356, 360, 372, 373, 379, 385, 390, 418, 457, 483, 484, 513, 582, 602, 645, 670, 698, 721, 729, 747, 802, 812, 818, 849, 895, 897, 931, 942]}, "dispersion_cm-1": {"(ζ, 0, 0)": {"ζ = 0": [0, 0, 0, 7, 19, 42, 60, 68, 70, 87, 91, 101, 101, 104, 104, 115, 116, 117, 120, 146, 151, 156, 157, 157, 172, 190, 198, 205, 207, 207, 228, 237, 241, 254, 272, 276, 282, 306, 310, 310, 340, 347, 351, 352, 361, 366, 372, 376, 377, 377, 391, 421, 467, 482, 486, 508, 576, 606, 617, 691, 704, 728, 749, 762, 800, 815, 824, 825, 892, 899, 917, 936], "ζ = 1/2*": [-3, 15, 35, 44, 52, 58, 62, 77, 82, 86, 90, 97, 99, 103, 104, 116, 117, 127, 130, 141, 149, 152, 166, 169, 171, 179, 194, 204, 205, 220, 224, 239, 244, 245, 261, 282, 288, 306, 306, 316, 335, 341, 345, 352, 359, 367, 368, 375, 377, 382, 387, 419, 461, 481, 486, 513, 582, 602, 644, 668, 699, 723, 730, 764, 798, 807, 826, 841, 892, 901, 919, 947], "ζ = 1": [-13, 20, 43, 52, 59, 61, 64, 70, 80, 83, 86, 100, 100, 100, 117, 120, 124, 131, 135, 136, 143, 146, 154, 156, 171, 174, 190, 202, 210, 218, 233, 236, 242, 244, 282, 286, 289, 302, 308, 320, 334, 337, 344, 349, 364, 368, 371, 373, 381, 382, 423, 442, 444, 481, 492, 515, 573, 583, 617, 647, 702, 711, 718, 769, 792, 801, 827, 854, 894, 902, 924, 962]}, "(0, ζ, 0)": {"ζ = 0": [0, 0, 0, 7, 30, 42, 60, 68, 70, 87, 91, 101, 101, 103, 112, 115, 116, 117, 120, 146, 154, 155, 156, 157, 172, 180, 198, 207, 207, 210, 228, 235, 239, 254, 272, 276, 282, 304, 310, 320, 340, 346, 351, 352, 356, 367, 372, 377, 377, 391, 421, 443, 446, 482, 504, 508, 572, 576, 617, 648, 699, 704, 728, 751, 800, 808, 815, 861, 892, 894, 936, 957], "ζ = 1/2*": [-13, 24, 32, 36, 46, 58, 63, 68, 77, 82, 92, 95, 97, 103, 112, 118, 121, 128, 133, 137, 148, 152, 154, 163, 170, 172, 194, 203, 210, 217, 232, 233, 238, 248, 278, 279, 284, 303, 316, 320, 338, 340, 343, 351, 359, 363, 377, 377, 379, 387, 420, 441, 447, 481, 495, 513, 573, 580, 618, 647, 700, 706, 723, 761, 796, 805, 821, 858, 894, 897, 929, 960], "ζ = 1": [-13, 20, 43, 52, 59, 61, 64, 70, 80, 83, 86, 100, 100, 100, 117, 120, 124, 131, 135, 136, 143, 146, 154, 156, 171, 174, 190, 202, 210, 218, 233, 236, 242, 244, 282, 286, 289, 302, 308, 320, 334, 337, 344, 349, 364, 368, 371, 373, 381, 382, 423, 442, 444, 481, 492, 515, 573, 583, 617, 647, 702, 711, 718, 769, 792, 801, 827, 854, 894, 902, 924, 962]}, "(0, 0, ζ)": {"ζ = 0": [0, 0, 0, 7, 19, 42, 60, 70, 70, 87, 91, 101, 101, 104, 106, 115, 117, 120, 120, 146, 151, 156, 156, 157, 163, 172, 198, 205, 207, 209, 228, 237, 238, 254, 276, 278, 282, 310, 310, 311, 340, 346, 351, 352, 361, 370, 372, 376, 377, 391, 407, 421, 455, 482, 486, 508, 576, 616, 617, 698, 704, 709, 728, 749, 800, 815, 824, 856, 892, 901, 917, 936], "ζ = 1/6*": [-13, 15, 23, 23, 38, 55, 61, 67, 73, 85, 87, 93, 102, 107, 107, 115, 115, 123, 129, 145, 146, 156, 158, 161, 164, 174, 197, 203, 206, 208, 224, 236, 239, 252, 271, 277, 287, 309, 312, 314, 339, 341, 348, 354, 366, 368, 372, 376, 382, 386, 403, 416, 456, 480, 487, 510, 578, 616, 624, 695, 700, 713, 731, 740, 800, 806, 841, 859, 892, 899, 915, 935], "ζ = 1/4*": [-13, 13, 30, 34, 53, 61, 64, 66, 74, 84, 86, 90, 103, 108, 111, 112, 116, 126, 134, 142, 144, 155, 159, 165, 165, 176, 195, 200, 203, 211, 222, 234, 241, 250, 266, 277, 291, 307, 313, 315, 338, 339, 350, 351, 368, 369, 372, 378, 381, 383, 398, 413, 457, 479, 488, 512, 581, 615, 631, 693, 697, 716, 731, 733, 800, 802, 852, 862, 893, 898, 912, 934], "ζ = 1/2": [-4, 11, 51, 54, 57, 64, 66, 66, 83, 92, 93, 96, 100, 102, 110, 120, 123, 125, 138, 141, 147, 153, 156, 162, 172, 179, 188, 192, 198, 217, 220, 229, 243, 247, 250, 277, 301, 302, 316, 319, 334, 338, 345, 355, 368, 369, 377, 378, 378, 384, 385, 405, 459, 479, 486, 515, 593, 609, 651, 689, 693, 709, 721, 735, 799, 800, 870, 873, 893, 896, 905, 930]}}, "density_of_states": {"bin_width_cm-1": 50, "percent_of_modes": [4, 12, 12, 9, 9, 5, 8, 11, 2, 4, 1, 2, 2, 2, 4, 2, 3, 4, 4, 0], "percent_imaginary": 0.6}, "mean_frequency_cm-1": null, "zero_point_energy_meV_per_atom": null, "vibrational_entropy_J_per_K_mol_atoms": null, "isochoric_heat_capacity_J_per_K_mol_atoms": null}, "ground_state": {"method": "r²SCAN", "program": "our DFT code", "energy_above_hull_meV_per_atom": 0, "magnetic_order": "none"}, "notes_on_the_results": {"notes": ["There are imaginary modes at 3 of the 6 wavevectors that were calculated. The lowest calculated mode is 13i cm⁻¹ at the zone-boundary point q = (1, 0, 0) ≡ (0, 1, 0). It has 90% of its kinetic energy on Ag, and moves the atoms mostly along b. Ag moves furthest. So the crystal would probably distort at 0 K, unless zero-point motion prevents it. Heat can make such a structure stable, which harmonic phonons can't show.", "The sums over the modes don't count as values, since they need every mode to be real. With every imaginary mode, which is 0.6% of all, taken as a real one of the same size, the sums over the zone give a mean frequency of 345 cm⁻¹, a zero-point energy of 64.2 meV per atom, and at 298 K an entropy of 25.0 and a heat capacity of 19.2 J/(K·mol of atoms). The lowest gap in the spectrum runs from 322 to 329 cm⁻¹."]}, "run_times": {"this_property": ["Our DFT code, r²SCAN single point (24 atoms, 4×4×4 k-mesh): 60 s on 4 vCPUs (Intel Xeon).", "Our DFT code, r²SCAN single point, 176 runs: from 8 s (24 atoms, 4×4×4 k-mesh) to 3.7 min (48 atoms, 32 k-points) on 16 vCPUs, summing to 1.8 h.", "Our DFT code, r²SCAN DFPT permittivity and Born charges with their ground state (24 atoms, 3×3×3 k-mesh, further k-points of its own for the field's response): 10 s on 16 vCPUs (AMD EPYC).", "phonopy, phonon spectrum and thermal properties from given force constants (24 atoms): 8 s on 4 vCPUs (AMD EPYC).", "phonopy, phonon density of states from given force constants (24 atoms): 5 s on 4 vCPUs (AMD EPYC).", "phonopy, phonon dispersion from given force constants (24 atoms): 2 s on 4 vCPUs (AMD EPYC).", "Together these used 30 vCPU-hours."]}}